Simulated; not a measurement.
{"material": "C2/c LiTa₃O₈(110) on R3m GeTe(11-20)", "family": "junctions of semiconductors and insulators", "design": {"substrate": "GeTe", "film": "LiTa3O8", "fit": 1}, "method": "One abrupt interface between two stoichiometric slabs in vacuum, at 0 K, with the film strained to the substrate. Indices are on the axes of each space group's standard setting. Each crystal was relaxed beforehand in r²SCAN+rVV10 in VASP. The learned potential PET-MAD ranked its faces and endings, and with D3 chose the arrangement, and but for magnetic metals and some other magnets set the film's thinning and inner displacements and each slab's far face, which DFT holds as they are. r²SCAN+rVV10 in our DFT code (PAW, 480 eV, dipole correction) relaxed up to 6 Å on each side of the interface, and the same atoms of each slab alone, for up to three pairs of endings. The values are those of the pair with the highest work of separation less the cost of its two cuts, which is the potential's less what the bare slabs gain in DFT. Band edges are those of the unstrained bulk crystals in HSE06, plus any spin–orbit shift, lined up by the atoms' potentials in each slab's middle, and followed to the interface along any field there. The spin–orbit shifts of GeTe are HSE06's own, on that build. They're how far the whole zone's edges move, against the mean potential, when the coupling is turned on. The spin–orbit shifts of LiTa₃O₈ are from r²SCAN in VASP.", "check_against_measurements": {"summary": "The valence offsets were compared with published measurements on 103 pairs, whatever face was measured, and the conduction offsets on 40, many of them derived from measured gaps. They were 0.91 and 0.93 eV off (root mean square). Half of the valence offsets were within 0.38 eV, but 19 missed by over 1 eV, and the worst by 3.9 eV. Sorted afterwards, those with a face that is said to be made neutral by a partly filled plane, or with a warning of a field, did no better than predicting no change, and those with a gap of over 6 eV were about 1.2 eV off. The work and the dipole are unchecked. About a fifth of the library was added after this comparison: most of its magnets, ordered alloys and semimetals, every crystal of over 24 atoms, and those with Pr, Nd or a noble gas.", "properties": {"valence offset": {"bar": "missed, with a mean error in a change of 0.92 eV, against a bar of 0.35 and 1.76 for predicting no change", "least_change_taken_as_resolved": "0.95 eV"}, "conduction offset": {"bar": "missed, with a mean error in a change of 0.70 eV, against a bar of 0.35 and 1.42 for predicting no change", "least_change_taken_as_resolved": "0.95 eV"}}}, "known_limit": "Our DFT code often warns that a k-mesh, which is shifted off Γ, lacks the crystal's symmetry. For 107 bulk crystals with that warning, the HSE06 gaps were within 0.1 eV of VASP's. Its effect on the slabs is untested.", "warnings": ["Nothing tests how far the two crystals would react in time, or whether this interface could be grown. Other faces, endings or oxygen contents can give very different values."], "caution": "Some of these results are doubtful; see the notes after them.", "substrate": {"formula": "GeTe", "space_group": "R3m", "lattice_lengths_A": [4.177, 4.177, 10.751], "face": "(11-20)", "cells_in_the_ending": 1, "outer_planes_before_relaxing": "GeTe, GeTe at 2.1 Å", "on_the_relaxed_bare_face": "each element's outermost atom lies at a depth of 0.0 Å for Te and 0.2 Å for Ge", "hse06_gap_eV": 0.6, "r2scan_rvv10_gap_without_spin_orbit_coupling_eV": 0.55, "spin_orbit_coupling_included": true, "bare_ionisation_energy_eV": 4.65, "bare_electron_affinity_eV": 4.05}, "film": {"formula": "LiTa3O8", "space_group": "C2/c", "lattice_lengths_A": [9.385, 11.5, 5.027], "face": "(110)", "cells_in_the_ending": 1, "outer_planes_before_relaxing": "Li, O at 0.6 Å, O at 1.8 Å, TaO at 2.4 Å (the cut goes through a plane of O₂, and leaves it partly filled, with O)", "on_the_relaxed_bare_face": "each element's outermost atom lies at a depth of 0.0 Å for O, 0.1 Å for Li and 1.6 Å for Ta", "note": "The lattice lengths are the unstrained crystal's, and the bare levels the strained film's.", "hse06_gap_eV": 4.9, "r2scan_rvv10_gap_without_spin_orbit_coupling_eV": 3.9, "spin_orbit_coupling_included": true, "bare_ionisation_energy_eV": 7.73, "bare_electron_affinity_eV": 2.83}, "fit": "2 cells of LiTa₃O₈(110) on 3 of GeTe(11-20), with [1-10] along [1-102], in 77.8 Å² and 210 atoms; the film is strained by +3.3% and +0.9% in the plane and −1.2% along its normal", "values": {"valence_offset_eV": -4.14, "conduction_offset_eV": 0.16, "work_of_separation_J_per_m2": 0.3, "shortest_distance_across_A": 2.06, "interface_dipole_eV": -1.06, "alignment": "straddling (type I), with the lower conduction edge in GeTe and the higher valence edge in GeTe"}, "standard_errors": {}, "definitions": {"valence_offset_eV": "The film's valence edge less the substrate's.", "conduction_offset_eV": "The film's conduction edge less the substrate's.", "work_of_separation_J_per_m2": "The energy to part the interface into two relaxed slabs, with the film still strained.", "shortest_distance_across_A": "The shortest distance between an atom of the substrate and one of the film.", "interface_dipole_eV": "How far joining raises the film's levels against the substrate's, from where a common vacuum level puts them."}, "search": ["the learned potential PET-MAD, with D3's dispersion, relaxed 32 placings of 2 pairs of endings, and has a work of separation of 0.45 J/m² for this one", "GeTe ends, before relaxing and in one cell of its face, in GeTe, GeTe at 2.1 Å", "LiTa₃O₈ ends, before relaxing and in one cell of its face, in Li, O at 0.6 Å, O at 1.8 Å, TaO at 2.4 Å (the cut goes through a plane of O₂, and leaves it partly filled, with O)"], "other_endings": ["in the same DFT with LiTa₃O₈ ending in O, O at 1.3 Å, LiTaO at 1.8 Å, O at 2.1 Å (the cut goes through a plane of O₂, and leaves it partly filled, with O), which ranks 0.04 J/m² behind: valence offset −4.88 eV, conduction offset −0.59 eV, dipole +0.43 eV and work of separation 0.30 J/m², with a bare ionisation energy of 9.96 eV for LiTa₃O₈ and O–Ge nearest across (its joined cell's furthest atom, of O, moved 0.44 Å; less sure, for charge in r²SCAN's own bands)"], "bonding": "shortest distance across 2.06 Å (O–Ge, the film's atom first); contacts within 1.17 times their covalent radii and 0.7 Å of both atoms' shortest: O–Ge 1.3 per nm² at 2.06 Å, Li–Te 2.6 per nm² at 3.01 Å", "structure": {"cell_A": [[4.6, 6.002, 0.0], [-8.358, 6.002, 0.0], [0.0, 0.0, 60.48]], "symbols": "Ge Te Ge Te Ge Te Ge Te Ge Te Ge Te Ge Te Ge Te Ge Te Ge Te Ge Te Ge Te Ge Te Ge Te Ge Te Ge Te Ge Te Ge Te Ge Te Ge Te Ge Te Ge Te Ge Te Ge Te Ge Te Ge Te Ge Te Ge Te Ge Te Ge Te Ge Te Ge Te Ge Te Li O O Ta O O O O Ta Ta O O O O Ta Ta O O O O Li Ta O O O O Ta Li O O O O Ta Ta O O O O Ta Ta O O O O Li Ta O O O O Ta Li O O O O Ta Ta O O O O Ta Ta O O O O Ta O O Li Li O O Ta O O O O Ta Ta O O O O Ta Ta O O O O Li Ta O O O O Ta Li O O O O Ta Ta O O O O Ta Ta O O O O Li Ta O O O O Ta Li O O O O Ta Ta O O O O Ta Ta O O O O Ta O O Li", "substrate_atoms": 66, "positions_from_the_learned_potential_A": [[-4.34, 6.07, 7.71], [0.07, 8.76, 7.44], [-1.96, 8.94, 9.32], [-6.56, 5.78, 9.51], [-4.13, 6.08, 11.78], [0.1, 8.8, 11.71], [-1.76, 8.99, 13.77], [-6.51, 5.79, 13.77], [-4.06, 5.99, 15.86], [0.11, 8.8, 15.86], [-1.76, 8.99, 17.95], [-6.51, 5.79, 17.95], [-4.06, 5.99, 20.03], [0.11, 8.8, 20.03], [-1.76, 8.99, 22.12], [-6.51, 5.79, 22.12], [-4.08, 6.06, 24.2], [0.13, 8.82, 24.18], [-1.84, 8.93, 26.51], [-6.56, 5.81, 26.36], [-4.38, 6.12, 28.16], [0.21, 8.9, 28.39], [4.3, 6.07, 7.71], [-4.25, 8.76, 7.44], [2.08, 2.94, 9.32], [2.08, 5.78, 9.51], [-0.09, 0.08, 11.78], [-4.22, 8.8, 11.71], [2.28, 2.99, 13.77], [2.13, 5.79, 13.77], [4.58, 5.99, 15.86], [-4.21, 8.8, 15.86], [2.28, 2.99, 17.95], [2.13, 5.79, 17.95], [4.58, 5.99, 20.03], [-4.21, 8.8, 20.03], [2.28, 2.99, 22.12], [2.13, 5.79, 22.12], [-0.08, 0.08, 24.11], [-4.22, 8.8, 24.17], [2.06, 2.96, 26.42], [2.2, 5.82, 26.46], [4.4, 6.11, 28.26], [-4.32, 8.82, 28.26], [-0.02, 6.07, 7.71], [-0.21, 2.76, 7.44], [-2.24, 2.94, 9.32], [-2.24, 5.78, 9.51], [0.19, 6.08, 11.78], [-0.18, 2.79, 11.71], [-2.04, 2.99, 13.77], [-2.19, 5.79, 13.77], [0.26, 5.99, 15.86], [-0.17, 2.79, 15.86], [-2.04, 2.99, 17.95], [-2.19, 5.79, 17.95], [0.26, 5.99, 20.03], [-0.17, 2.79, 20.03], [-2.04, 2.99, 22.12], [-2.19, 5.79, 22.12], [0.22, 6.09, 24.18], [-0.15, 2.82, 24.11], [-2.19, 3.03, 26.55], [-2.29, 5.85, 26.37], [0.39, 6.18, 28.57], [-0.14, 2.83, 28.44], [1.19, 5.45, 52.93], [1.62, 3.64, 53.04], [0.06, 6.37, 51.76], [2.33, 3.45, 51.43], [2.48, 5.46, 51.23], [-6.09, 7.53, 51.07], [0.64, 3.94, 50.32], [-2.58, 2.02, 50.31], [1.23, 6.34, 50.14], [-1.11, 3.26, 49.92], [-4.84, 9.57, 49.3], [-0.16, 1.64, 49.25], [1.97, 5.78, 48.44], [-1.71, 3.93, 48.28], [2.82, 4.23, 47.6], [0.47, 1.11, 47.54], [-3.76, 11.32, 47.47], [1.07, 3.36, 47.4], [-0.39, 5.78, 46.69], [-0.93, 1.91, 46.6], [1.71, 7.02, 46.36], [-0.68, 3.91, 46.37], [-6.7, 7.12, 45.89], [2.57, 5.1, 45.75], [0.06, 3.7, 44.65], [0.97, 7.67, 44.51], [3.31, 4.88, 44.03], [0.91, 1.78, 44.05], [-1.04, 0.88, 43.8], [-5.34, 9.01, 43.71], [1.55, 5.43, 43.02], [-1.96, 3.45, 42.94], [2.13, 7.67, 42.85], [-0.17, 4.53, 42.86], [-4.02, 10.89, 42.11], [0.67, 2.94, 42.08], [2.82, 7.1, 41.14], [-0.85, 5.15, 41.11], [3.67, 5.51, 40.36], [1.36, 2.37, 40.37], [-7.5, 6.59, 40.28], [1.94, 4.61, 40.2], [0.47, 7.03, 39.51], [-0.07, 3.16, 39.42], [-2.03, 2.26, 39.17], [0.18, 5.16, 39.18], [-5.84, 8.37, 38.71], [3.43, 6.34, 38.57], [0.92, 4.94, 37.46], [-2.77, 2.92, 37.33], [4.17, 6.13, 36.85], [1.77, 3.02, 36.87], [-0.18, 2.13, 36.61], [-4.48, 10.26, 36.53], [2.42, 6.68, 35.8], [-1.12, 4.73, 35.73], [-1.58, 2.94, 35.7], [0.68, 5.8, 35.66], [-7.77, 6.1, 34.94], [1.52, 4.26, 34.81], [-0.97, 2.42, 33.97], [-0.0, 6.45, 33.85], [-0.04, 0.81, 33.33], [2.26, 3.66, 33.13], [1.48, 1.98, 32.96], [2.81, 6.12, 32.86], [1.19, 8.43, 32.13], [0.98, 4.53, 32.05], [1.05, 6.51, 31.89], [-4.95, 9.67, 31.52], [1.6, 6.23, 30.08], [2.14, 4.29, 30.28], [-2.99, 8.45, 52.93], [-2.56, 6.64, 53.04], [-4.11, 9.37, 51.76], [-1.85, 6.45, 51.43], [-1.7, 8.46, 51.23], [-1.92, 4.53, 51.07], [-3.54, 6.94, 50.32], [-6.76, 5.02, 50.31], [-2.95, 9.35, 50.14], [-5.29, 6.26, 49.92], [-0.66, 6.57, 49.3], [-4.34, 4.64, 49.25], [-2.21, 8.78, 48.44], [-5.89, 6.93, 48.28], [-1.36, 7.24, 47.6], [-3.71, 4.11, 47.54], [0.42, 8.32, 47.47], [-3.11, 6.36, 47.4], [-4.57, 8.78, 46.69], [-5.11, 4.91, 46.6], [-2.46, 10.02, 46.36], [-4.86, 6.91, 46.37], [-2.52, 4.12, 45.89], [-1.61, 8.1, 45.75], [-4.12, 6.7, 44.65], [-3.21, 10.67, 44.51], [-0.87, 7.88, 44.03], [-3.27, 4.78, 44.05], [-5.21, 3.88, 43.8], [-1.16, 6.01, 43.71], [-2.63, 8.43, 43.02], [-6.14, 6.45, 42.94], [-2.05, 10.67, 42.85], [-4.35, 7.53, 42.86], [0.16, 7.89, 42.11], [-3.51, 5.94, 42.08], [-1.36, 10.1, 41.14], [-5.03, 8.16, 41.11], [-0.51, 8.51, 40.36], [-2.82, 5.37, 40.37], [-3.32, 3.59, 40.28], [-2.24, 7.61, 40.2], [-3.71, 10.03, 39.51], [-4.25, 6.16, 39.42], [-6.21, 5.26, 39.17], [-4.0, 8.16, 39.18], [-1.66, 5.37, 38.71], [-0.75, 9.35, 38.57], [-3.26, 7.95, 37.46], [-6.95, 5.92, 37.33], [-0.01, 9.13, 36.85], [-2.41, 6.03, 36.87], [-4.36, 5.13, 36.61], [-0.3, 7.26, 36.53], [-1.76, 9.67, 35.82], [-5.3, 7.71, 35.73], [-5.76, 5.92, 35.68], [-3.5, 8.8, 35.67], [-3.57, 3.09, 34.93], [-2.68, 7.23, 34.79], [-5.14, 5.35, 33.97], [-4.2, 9.48, 33.94], [-4.19, 3.75, 33.31], [-1.97, 6.69, 33.09], [-2.73, 4.99, 32.89], [-1.35, 9.04, 32.97], [-7.59, 5.54, 32.18], [-3.2, 7.58, 32.0], [-3.04, 9.62, 31.91], [-0.81, 6.64, 31.43], [-2.27, 9.52, 30.32], [-1.97, 7.65, 30.3]], "relaxed_positions_A": [[-4.34, 6.07, 7.71], [0.07, 8.76, 7.44], [-1.96, 8.94, 9.32], [-6.56, 5.78, 9.51], [-4.13, 6.08, 11.78], [0.1, 8.8, 11.71], [-1.76, 8.99, 13.77], [-6.51, 5.79, 13.77], [-4.06, 5.99, 15.86], [0.11, 8.8, 15.86], [-1.76, 8.99, 17.95], [-6.51, 5.79, 17.95], [-4.06, 5.99, 20.03], [0.11, 8.8, 20.03], [-1.76, 8.99, 22.12], [-6.51, 5.79, 22.12], [-4.1, 6.06, 24.15], [0.11, 8.78, 24.21], [-1.84, 8.91, 26.44], [-6.57, 5.78, 26.31], [-4.39, 6.08, 28.13], [0.19, 8.84, 28.35], [4.3, 6.07, 7.71], [-4.25, 8.76, 7.44], [2.08, 2.94, 9.32], [2.08, 5.78, 9.51], [-0.09, 0.08, 11.78], [-4.22, 8.8, 11.71], [2.28, 2.99, 13.77], [2.13, 5.79, 13.77], [4.58, 5.99, 15.86], [-4.21, 8.8, 15.86], [2.28, 2.99, 17.95], [2.13, 5.79, 17.95], [4.58, 5.99, 20.03], [-4.21, 8.8, 20.03], [2.28, 2.99, 22.12], [2.13, 5.79, 22.12], [-0.09, 0.08, 24.08], [-4.23, 8.8, 24.19], [2.06, 2.94, 26.37], [2.2, 5.8, 26.4], [4.41, 6.11, 28.21], [-4.36, 8.75, 28.23], [-0.02, 6.07, 7.71], [-0.21, 2.76, 7.44], [-2.24, 2.94, 9.32], [-2.24, 5.78, 9.51], [0.19, 6.08, 11.78], [-0.18, 2.79, 11.71], [-2.04, 2.99, 13.77], [-2.19, 5.79, 13.77], [0.26, 5.99, 15.86], [-0.17, 2.79, 15.86], [-2.04, 2.99, 17.95], [-2.19, 5.79, 17.95], [0.26, 5.99, 20.03], [-0.17, 2.79, 20.03], [-2.04, 2.99, 22.12], [-2.19, 5.79, 22.12], [0.22, 6.07, 24.14], [-0.19, 2.79, 24.17], [-2.19, 3.0, 26.48], [-2.31, 5.82, 26.33], [0.35, 6.15, 28.46], [-0.19, 2.79, 28.43], [1.16, 5.46, 52.95], [1.59, 3.65, 53.06], [0.03, 6.37, 51.79], [2.29, 3.46, 51.45], [2.45, 5.46, 51.25], [-6.13, 7.54, 51.09], [0.61, 3.94, 50.34], [-2.61, 2.03, 50.33], [1.2, 6.35, 50.17], [-1.15, 3.26, 49.94], [-4.87, 9.58, 49.32], [-0.2, 1.65, 49.27], [1.93, 5.79, 48.46], [-1.75, 3.93, 48.3], [2.78, 4.24, 47.63], [0.43, 1.12, 47.56], [-3.79, 11.33, 47.5], [1.03, 3.37, 47.43], [-0.42, 5.78, 46.71], [-0.97, 1.91, 46.62], [1.68, 7.02, 46.38], [-0.71, 3.92, 46.39], [-6.73, 7.13, 45.91], [2.53, 5.1, 45.78], [0.03, 3.7, 44.67], [0.93, 7.67, 44.53], [3.28, 4.89, 44.06], [0.88, 1.78, 44.08], [-1.07, 0.88, 43.82], [-5.37, 9.02, 43.73], [1.52, 5.43, 43.04], [-2.0, 3.45, 42.97], [2.09, 7.67, 42.88], [-0.21, 4.53, 42.88], [-4.05, 10.89, 42.13], [0.64, 2.94, 42.1], [2.79, 7.11, 41.16], [-0.89, 5.16, 41.14], [3.63, 5.52, 40.38], [1.33, 2.38, 40.39], [-7.54, 6.59, 40.3], [1.9, 4.62, 40.23], [0.44, 7.03, 39.53], [-0.11, 3.16, 39.44], [-2.06, 2.27, 39.19], [0.15, 5.16, 39.21], [-5.87, 8.38, 38.73], [3.39, 6.35, 38.59], [0.89, 4.95, 37.49], [-2.81, 2.92, 37.35], [4.13, 6.13, 36.87], [1.74, 3.03, 36.89], [-0.21, 2.13, 36.64], [-4.51, 10.27, 36.55], [2.38, 6.69, 35.84], [-1.14, 4.72, 35.76], [-1.62, 2.92, 35.7], [0.63, 5.8, 35.64], [-7.81, 6.13, 34.95], [1.52, 4.27, 34.83], [-1.0, 2.41, 33.99], [-0.03, 6.46, 33.9], [-0.04, 0.82, 33.32], [2.24, 3.69, 33.12], [1.47, 2.0, 32.97], [2.81, 6.12, 32.86], [1.2, 8.42, 32.17], [0.92, 4.55, 32.1], [1.06, 6.51, 31.82], [-4.96, 9.7, 31.52], [1.61, 6.21, 30.08], [2.23, 4.26, 30.13], [-3.02, 8.46, 52.95], [-2.59, 6.65, 53.06], [-4.15, 9.38, 51.79], [-1.88, 6.46, 51.45], [-1.73, 8.46, 51.25], [-1.95, 4.54, 51.09], [-3.57, 6.94, 50.34], [-6.79, 5.03, 50.33], [-2.98, 9.35, 50.17], [-5.33, 6.26, 49.94], [-0.69, 6.58, 49.32], [-4.37, 4.65, 49.27], [-2.24, 8.79, 48.46], [-5.92, 6.94, 48.3], [-1.4, 7.24, 47.63], [-3.75, 4.12, 47.56], [0.39, 8.33, 47.5], [-3.15, 6.37, 47.43], [-4.6, 8.78, 46.71], [-5.15, 4.92, 46.62], [-2.5, 10.02, 46.38], [-4.89, 6.92, 46.39], [-2.55, 4.13, 45.91], [-1.64, 8.1, 45.78], [-4.15, 6.7, 44.67], [-3.25, 10.68, 44.53], [-0.9, 7.89, 44.06], [-3.3, 4.78, 44.08], [-5.25, 3.88, 43.82], [-1.19, 6.02, 43.73], [-2.66, 8.43, 43.04], [-6.18, 6.45, 42.97], [-2.09, 10.67, 42.88], [-4.39, 7.53, 42.88], [0.13, 7.89, 42.13], [-3.54, 5.94, 42.1], [-1.39, 10.11, 41.16], [-5.07, 8.16, 41.14], [-0.55, 8.52, 40.38], [-2.85, 5.38, 40.39], [-3.36, 3.59, 40.3], [-2.28, 7.62, 40.23], [-3.74, 10.03, 39.53], [-4.29, 6.16, 39.44], [-6.24, 5.27, 39.19], [-4.03, 8.17, 39.21], [-1.69, 5.37, 38.73], [-0.78, 9.35, 38.59], [-3.29, 7.95, 37.49], [-6.99, 5.92, 37.35], [-0.04, 9.14, 36.87], [-2.44, 6.03, 36.89], [-4.39, 5.13, 36.64], [-0.34, 7.27, 36.55], [-1.8, 9.68, 35.86], [-5.32, 7.7, 35.75], [-5.8, 5.9, 35.68], [-3.55, 8.79, 35.66], [-3.61, 3.12, 34.94], [-2.68, 7.26, 34.81], [-5.16, 5.34, 34.0], [-4.23, 9.48, 33.97], [-4.18, 3.76, 33.29], [-1.98, 6.71, 33.09], [-2.73, 5.0, 32.92], [-1.35, 9.04, 32.98], [-7.57, 5.52, 32.23], [-3.24, 7.59, 32.04], [-3.05, 9.61, 31.91], [-0.81, 6.66, 31.45], [-2.28, 9.52, 30.33], [-1.9, 7.66, 30.18]], "largest_force_eV_per_A": 0.034}, "notes_on_the_results": {"warnings": ["In the slab of LiTa₃O₈, the elements' potentials have shifted from the bulk's by amounts that differ by 0.32 eV, and their mean places its edges.", "LiTa₃O₈'s bare levels, and so the dipole, are those of its partly filled plane, and may be far from a real surface's. So may the line-up, where the crystals hardly bond.", "The comparison with measurements had no search of the whole zone, and took every spin–orbit shift from r²SCAN, so it doesn't test how the edges of GeTe are found here."]}, "run_times": ["structure search with the learned potential PET-MAD and D3 (210 atoms): 582 s on 16 vCPUs (AMD EPYC).", "r²SCAN+rVV10 potentials and edges of a bulk crystal in our DFT code, 2 runs (2 to 24 atoms): 10 to 11 s each on 16 vCPUs (AMD EPYC).", "HSE06 band edges of a bulk crystal in our DFT code (2 atoms): 11 s on 16 vCPUs (AMD EPYC).", "HSE06 band edges of a bulk crystal in our DFT code (24 atoms): 12 s on 60 vCPUs (AMD EPYC).", "r²SCAN+rVV10 relaxation of a slab in our DFT code, 5 runs (66 to 210 atoms): 51 to 1,146 s each on 16 vCPUs (AMD EPYC, Intel Xeon).", "r²SCAN+rVV10 single point of a slab in our DFT code, 5 runs (66 to 210 atoms): 48 to 575 s each on 16 vCPUs (AMD EPYC, Intel Xeon).", "HSE06 band edges of GeTe, at listed points and over the zone, in our DFT code (2 atoms): 11 s on 16 vCPUs (AMD EPYC).", "HSE06 band edges of GeTe over the zone, without and with spin–orbit coupling, each started from r²SCAN, in our DFT code (2 atoms): 110 s on 16 vCPUs (Intel Xeon).", "HSE06 band edges of LiTa₃O₈, at listed points and over the zone, in our DFT code (24 atoms): 21 s on 16 vCPUs (AMD EPYC)."]}